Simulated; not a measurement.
{"formula": "La3InSi", "space_group": "Fmm2", "property": "orbital make-up of the electronic states", "method": {"name": "r²SCAN, with Löwdin's projections of the states", "program": "our DFT code", "known_error": "In our tests on 61 crystals, our DFT code and VASP agreed within 0.05 eV on a centre and 1 point on a share nine times in ten, but another choice of orbitals often changes a share by 10 to 60% of itself, and typically moves a centre by 0.1 eV, or by 0.3 for an early metal's d and 0.7 for a metal's p."}, "notes": ["Our DFT code projects the states on free atoms' orbitals, made orthogonal by Löwdin's method, and our own script averages over energy, so counts and shares are approximate.", "A shell's centre is the mean energy of the middle 80% of its filled states, over all its element's atoms, and its marks are the means around their 10% and 90% points. Its count includes its share of the bonds, so a formally empty shell has one too.", "Energies are from the Fermi level, and states are counted down to −12 eV, or −17 for La 5d, In 5s, In 5p and Si 3p. A shell may have gaps between its marks, so its centre is a mean and needn't be a level. Weight in a distant band can pull a mark far out, and the centre too.", "Densities of states are of both spins, and are converged to about 5%, except beside narrow peaks and in dips. Those at the Fermi level are averaged over about 0.1 eV, so beside a steep edge they take in its tail.", "The rest of the states lies in shells that aren't named, such as most elements' outer s, or in no orbital, as between the atoms. Most metals' empty p shells aren't projected on, so their neighbours' counts and shares take in part of that weight.", "The d shell of La is wide enough to take in part of the neighbours' states, so its weight in the filled states and at the Fermi level can be too high.", "The f shell of La is empty in the free atom, so its count is mixed in from other states, and its weight in the filled states and at the Fermi level depends much on the projection.", "These states are calculated without spin–orbit coupling, which would split In 5p.", "The remaining notes are on the crystal's structure and ground state.", "r²SCAN can give a metal moments that are too large, or that the real one lacks, and can choose the wrong order."], "structure": {"cell": {"a": 17.436, "b": 17.456, "c": 16.239}, "sites": [["La", "4a", 0, 0, 0], ["La", "4a", 0, 0, 0.2092], ["La", "4a", 0, 0, 0.4921], ["La", "4a", 0, 0, 0.7047], ["La", "8c", 0, 0.164, 0.8514], ["La", "8d", 0.1657, 0, 0.3489], ["La", "16e", 0.115, 0.1846, 0.2083], ["La", "16e", 0.1167, 0.1867, 0.4815], ["La", "16e", 0.18, 0.1191, 0.9844], ["La", "16e", 0.1852, 0.1177, 0.7142], ["In", "8b", 0.25, 0.25, 0.3473], ["In", "8c", 0, 0.1755, 0.6432], ["In", "8d", 0.1742, 0, 0.1449], ["In", "8d", 0.1771, 0, 0.5506], ["Si", "8b", 0.25, 0.25, 0.0977], ["Si", "8c", 0, 0.1196, 0.3478], ["Si", "8c", 0, 0.1805, 0.0463], ["Si", "8d", 0.1173, 0, 0.8502]], "relaxed_in": "r²SCAN", "starting_structure": "a guess, made by putting other elements into another crystal's structure, and relaxing or resizing it with learned potentials"}, "values": {"filled_shells": {"La 5d": {"electrons_per_atom": 2.1, "centre_eV": -1.56, "lower_mark_eV": -5.1, "upper_mark_eV": -0.3}, "La 4f": {"electrons_per_atom": 0.1, "centre_eV": -1.08, "lower_mark_eV": -3.2, "upper_mark_eV": -0.2}, "In 5s": {"electrons_per_atom": 1.2, "centre_eV": -5.33, "lower_mark_eV": -6.3, "upper_mark_eV": -3.8}, "In 5p": {"electrons_per_atom": 2.2, "centre_eV": -1.3, "lower_mark_eV": -3.0, "upper_mark_eV": -0.4}, "Si 3p": {"electrons_per_atom": 3.0, "centre_eV": -1.69, "lower_mark_eV": -2.6, "upper_mark_eV": -0.8}}, "states_at_the_fermi_level_per_eV_per_atom": 0.59, "mean_states_per_eV_per_atom_in_ranges_from_the_fermi_level": {"−1.5 to 0 eV": 0.93, "−0.3 to 0 eV": 0.6, "0 to 0.3 eV": 0.78, "0 to 1.5 eV": 1.14}, "shares_at_the_fermi_level_percent": {"La 5d": 72, "In 5p": 9, "La 4f": 6, "Si 3p": 5, "In 5s": 1, "the rest": 7}, "states_at_the_fermi_level_per_eV_per_atom_of_its_element": {"La 5d": 0.7, "La 4f": 0.062, "In 5s": 0.017, "In 5p": 0.27, "Si 3p": 0.15}}, "ground_state": {"method": "r²SCAN", "program": "our DFT code", "energy_above_hull_meV_per_atom": 0, "magnetic_order": "ferromagnetic"}, "notes_on_the_results": {"notes": ["Within 1.5 eV of the Fermi level the density of states, per eV and atom and averaged over about 0.1 eV, is highest (1.91) at the upper end of that range. Within 1.5 eV of the Fermi level it is lowest (0.56) at −0.05 eV."]}, "run_times": {"this_property": ["Our DFT code, r²SCAN single point with density of states (40 atoms, 4×4×4 k-mesh, 8×8×8 k-mesh for the density of states, spin-polarised): 70 min on 16 vCPUs (Intel Xeon)."]}}